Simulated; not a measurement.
{"material": "Pm-3m VRh₃(100) on P4/nmm SrTiN₂(001)", "family": "metals on semiconductors and insulators", "design": {"substrate": "SrTiN2", "film": "VRh3", "fit": 1}, "method": "One abrupt interface between two stoichiometric slabs in vacuum, at 0 K, with the film strained to the substrate. Indices are on the axes of each space group's standard setting. Each crystal was relaxed beforehand in r²SCAN+rVV10 in VASP. The learned potential PET-MAD ranked its faces and endings, and with D3 chose the arrangement, and but for magnetic metals and some other magnets set the film's thinning and inner displacements and each slab's far face, which DFT holds as they are. r²SCAN+rVV10 in our DFT code (PAW, 480 eV, dipole correction) relaxed up to 6 Å on each side of the interface, and the same atoms of each slab alone, for up to three pairs of endings. The values are those of the pair with the highest work of separation less the cost of its two cuts, which is the potential's less what the bare slabs gain in DFT. Band edges are those of the unstrained bulk crystals in HSE06, plus any spin–orbit shift from r²SCAN in VASP, lined up by the atoms' potentials in each slab's middle, and followed to the interface along any field there.", "check_against_measurements": {"summary": "The barriers were compared with published measurements on 249 pairs, whatever face was measured and with a pair's two barriers related by its measured gap, and were 0.45 eV off for electrons and 0.53 for holes (root mean square), with the largest misses on wide gaps. Their differences between two substrates under one metal beat predicting none, though for electrons only narrowly without the gaps of over 5 eV, but those between two metals on one substrate didn't: they were 0.44 eV off against 0.38, though 70% of those measured at 0.2 eV or more had the right sign. The works were compared with those of 62 pairs, mostly from liquid drops on ceramics or glass and then raised by 28% (the median by which the solid metals' calculated surface energies exceed their liquids' measured surface tensions), and were 0.76 J/m² too high on average, most of all on nitrides, SiC and diamond, and their differences were worse than predicting none (1.04 against 0.54 J/m²). The dipole is unchecked. Where two metals' barriers were calculated to differ by 0.65 eV or more, the measured difference was typically a third of that, so a ranking of metals is the calculation's, and may not hold in real contacts. The 25 electron barriers that were calculated at 0.6 eV or less, with 1.5 eV or more for holes, were 0.5 eV too low on average. About a fifth of the library was added after this comparison: most of its magnets, ordered alloys and semimetals, every crystal of over 24 atoms, and those with Pr, Nd or a noble gas. Eleven electron barriers with those metals, seven of them Cr's, were then 0.77 eV off, or 0.43 without Cr on BN, which was 2.2 eV too low. Three more were stopped unfinished.", "properties": {"electron barrier": {"bar": "missed, with an error in a change of substrate of 0.63 eV, against a bar of 0.40 and 1.31 for predicting no change", "least_change_taken_as_resolved": "0.65 eV"}, "hole barrier": {"bar": "missed, with an error in a change of substrate of 0.80 eV, against a bar of 0.40 and 1.71 for predicting no change", "least_change_taken_as_resolved": "0.8 eV"}}, "failed": {"a barrier's change between two metals on one substrate": "an error of 0.44 eV, against a bar of 0.40 and 0.38 for predicting no change", "work of separation": "an error in a change of 1.04 J/m², against a bar of 0.45 and 0.54 for predicting no change"}}, "known_limit": "Against measurements of liquid metals on crystals with a gap, this method's works of separation did worse than predicting no change. They are those of ideal, clean faces, and can be many times the measured ones, above all on diamond, SiC and nitrides.", "warnings": ["Nothing tests how far the two crystals would react in time, or whether this interface could be grown. Other faces, endings or oxygen contents can give very different values."], "caution": "Some of these results are doubtful; see the notes after them.", "substrate": {"formula": "SrTiN2", "space_group": "P4/nmm", "lattice_lengths_A": [3.877, 3.877, 7.692], "face": "(001)", "cells_in_the_ending": 1, "outer_planes_before_relaxing": "SrN, Ti at 1.9 Å, N₂ at 2.6 Å", "on_the_relaxed_bare_face": "each element's outermost atom lies at a depth of 0.0 Å for Sr, 0.1 Å for N and 1.9 Å for Ti", "hse06_gap_eV": 1.92, "r2scan_rvv10_gap_without_spin_orbit_coupling_eV": 1.15, "spin_orbit_coupling_included": true, "bare_ionisation_energy_eV": 3.2, "bare_electron_affinity_eV": 1.29}, "film": {"formula": "VRh3", "space_group": "Pm-3m", "lattice_lengths_A": [3.769, 3.769, 3.769], "face": "(100)", "cells_in_the_ending": 1, "outer_planes_before_relaxing": "VRh, Rh₂ at 1.9 Å", "on_the_relaxed_bare_face": "each element's outermost atom lies at a depth of 0.0 Å for Rh and 0.3 Å for V", "note": "The lattice lengths are the unstrained crystal's, and the bare levels the strained film's.", "bare_work_function_eV": 4.94}, "fit": "1 cell of VRh₃(100) on 1 of SrTiN₂(001), with [001] along [100], in 15.0 Å² and 40 atoms; the film is strained by +2.9% and +2.9% in the plane and −2.5% along its normal", "values": {"electron_barrier_eV": -0.09, "hole_barrier_eV": 2.0, "work_of_separation_J_per_m2": 2.09, "shortest_distance_across_A": 1.95, "interface_dipole_eV": 3.74}, "standard_errors": {"electron_barrier_eV": 0.2, "hole_barrier_eV": 0.2, "interface_dipole_eV": 0.2}, "definitions": {"electron_barrier_eV": "The substrate's conduction edge less the Fermi level.", "hole_barrier_eV": "The Fermi level less the substrate's valence edge.", "work_of_separation_J_per_m2": "The energy to part the interface into two relaxed slabs, with the film still strained.", "shortest_distance_across_A": "The shortest distance between an atom of the substrate and one of the film.", "interface_dipole_eV": "How far joining raises the film's levels against the substrate's, from where a common vacuum level puts them.", "standard_errors": "Rough allowances for tied endings, a field in a slab, charge in r²SCAN's bands or a semimetal's gap on the k-mesh. They aren't statistical, and leave out the method's own error."}, "search": ["the learned potential PET-MAD, with D3's dispersion, relaxed 32 placings of 2 pairs of endings, and has a work of separation of 2.17 J/m² for this one", "SrTiN₂ ends, before relaxing and in one cell of its face, in SrN, Ti at 1.9 Å, N₂ at 2.6 Å", "VRh₃ ends, before relaxing and in one cell of its face, in VRh, Rh₂ at 1.9 Å"], "other_endings": ["in the same DFT with VRh₃ ending in Rh₂, VRh at 1.9 Å, which ranks 0.59 J/m² behind: electron barrier 0.27 eV, hole barrier 1.65 eV, dipole +3.14 eV and work of separation 1.51 J/m², with a bare work function of 4.70 eV for VRh₃ and Rh–N nearest across (its joined cell's furthest atom, of Rh, moved 0.28 Å; less sure, for charge in r²SCAN's own bands)"], "bonding": "shortest distance across 1.95 Å (V–N, the film's atom first); contacts within 1.17 times their covalent radii and 0.7 Å of both atoms' shortest: V–N 6.7 per nm² at 1.95 Å, Rh–Sr 6.7 per nm² at 2.52 Å", "structure": {"cell_A": [[3.877, 0.0, 0.0], [0.0, 3.877, 0.0], [0.0, 0.0, 50.4]], "symbols": "Sr N Ti N N Ti N Sr Sr N Ti N N Ti N Sr Sr N Ti N N Ti N Sr Rh Rh V Rh Rh Rh V Rh Rh Rh V Rh Rh Rh V Rh", "substrate_atoms": 24, "positions_from_the_learned_potential_A": [[0.01, 1.94, 7.49], [1.94, 0.0, 7.65], [1.94, 0.0, 9.46], [3.87, 0.0, 10.12], [1.93, 1.94, 10.13], [3.88, 1.94, 10.78], [0.0, 1.94, 12.61], [1.94, 0.0, 12.72], [0.0, 1.94, 15.21], [1.94, 0.0, 15.31], [1.94, 0.0, 17.14], [0.0, 0.0, 17.81], [1.94, 1.94, 17.81], [0.0, 1.94, 18.47], [0.0, 1.94, 20.3], [1.94, 0.0, 20.41], [0.0, 1.94, 22.9], [1.94, 0.0, 23.0], [1.94, 0.0, 24.82], [0.0, 0.01, 25.54], [1.94, 1.95, 25.54], [0.0, 1.95, 26.18], [0.0, 1.95, 28.08], [1.94, 0.01, 27.87], [1.96, 2.0, 42.91], [0.02, 0.06, 42.91], [0.03, 2.01, 41.3], [1.95, 0.06, 41.19], [1.95, 2.0, 39.35], [0.02, 0.06, 39.35], [0.02, 2.0, 37.57], [1.96, 0.06, 37.57], [1.96, 2.0, 35.73], [0.02, 0.06, 35.73], [0.03, 2.0, 33.92], [1.95, 0.06, 33.92], [1.96, 2.0, 32.11], [0.02, 0.07, 32.11], [0.0, 1.95, 30.05], [1.96, 0.07, 30.41]], "relaxed_positions_A": [[0.01, 1.94, 7.49], [1.94, 0.0, 7.65], [1.94, 0.0, 9.46], [3.87, 0.0, 10.12], [1.93, 1.94, 10.13], [3.88, 1.94, 10.78], [0.0, 1.94, 12.61], [1.94, 0.0, 12.72], [0.0, 1.94, 15.21], [1.94, 0.0, 15.31], [1.94, 0.0, 17.14], [0.0, 0.0, 17.81], [1.94, 1.94, 17.81], [0.0, 1.94, 18.47], [0.0, 1.94, 20.3], [1.94, 0.0, 20.41], [0.0, 1.94, 22.9], [1.94, 0.0, 23.0], [1.94, 0.0, 24.83], [0.0, 0.01, 25.51], [1.94, 1.94, 25.51], [0.0, 1.95, 26.18], [0.0, 1.95, 28.08], [1.94, 0.01, 27.88], [1.96, 1.98, 42.91], [0.02, 0.05, 42.91], [0.02, 1.99, 41.31], [1.95, 0.04, 41.2], [1.95, 1.98, 39.36], [0.01, 0.04, 39.36], [0.01, 1.98, 37.58], [1.95, 0.04, 37.58], [1.95, 1.98, 35.74], [0.01, 0.04, 35.74], [0.01, 1.98, 33.91], [1.95, 0.04, 33.93], [1.95, 1.98, 32.1], [0.01, 0.05, 32.1], [0.01, 1.95, 30.03], [1.95, 0.05, 30.4]], "largest_force_eV_per_A": 0.021}, "notes_on_the_results": {"warnings": ["The Fermi level has reached r²SCAN's own conduction band, whose carriers hold it back, so the barriers are less sure. The edges are read just behind the relaxed atoms.", "A negative barrier's size isn't reliable, since the edges were corrected after the charge had settled, and the k-mesh misses the band's extremum. It means that there is little or no barrier, and that the other is about the gap."]}, "run_times": ["structure search with the learned potential PET-MAD and D3 (40 atoms): 94 s on 16 vCPUs (Intel Xeon).", "r²SCAN+rVV10 potentials and edges of a bulk crystal in our DFT code (8 atoms): 14 s on 16 vCPUs (AMD EPYC).", "HSE06 band edges of a bulk crystal in our DFT code (8 atoms): 4 s on 16 vCPUs (AMD EPYC).", "r²SCAN+rVV10 relaxation of a slab in our DFT code, 5 runs (16 to 40 atoms): 21 to 219 s each on 16 vCPUs (AMD EPYC, Intel Xeon).", "r²SCAN+rVV10 single point of a slab in our DFT code, 5 runs (16 to 40 atoms): 16 to 109 s each on 16 vCPUs (AMD EPYC, Intel Xeon)."]}